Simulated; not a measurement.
{"formula": "CaCr6Ge6", "space_group": "Amm2", "property": "orbital make-up of the electronic states", "method": {"name": "r²SCAN, with Löwdin's projections of the states", "program": "our DFT code", "known_error": "In our tests on 61 crystals, our DFT code and VASP agreed within 0.05 eV on a centre and 1 point on a share nine times in ten, but another choice of orbitals often changes a share by 10 to 60% of itself, and typically moves a centre by 0.1 eV, or by 0.3 for an early metal's d and 0.7 for a metal's p."}, "notes": ["Our DFT code projects the states on free atoms' orbitals, made orthogonal by Löwdin's method, and our own script averages over energy, so counts and shares are approximate.", "A shell's centre is the mean energy of the middle 80% of its filled states, over all its element's atoms, and its marks are the means around their 10% and 90% points. Its count includes its share of the bonds, so a formally empty shell has one too.", "Energies are from the Fermi level, and states are counted down to −17 eV. A shell may have gaps between its marks, so its centre is a mean and needn't be a level. Weight in a distant band can pull a mark far out, and the centre too.", "Densities of states are of both spins, and are converged to about 5%, except beside narrow peaks and in dips. Those at the Fermi level are averaged over about 0.1 eV, so beside a steep edge they take in its tail.", "The rest of the states lies in shells that aren't named, such as most elements' outer s, or in no orbital, as between the atoms. Most metals' empty p shells aren't projected on, so their neighbours' counts and shares take in part of that weight.", "The empty d shell of Ca is projected on for the shares, and not for the counts.", "The d shell of Ca is wide enough to take in part of the neighbours' states, so its weight at the Fermi level can be too high.", "The remaining notes are on the crystal's structure and ground state.", "r²SCAN can give a metal moments that are too large, or that the real one lacks, and can choose the wrong order.", "r²SCAN's large moments on Cr made several metals' volumes over 5% too large in our tests."], "caution": "The crystal's structure or ground state is in some doubt; see the notes after the results.", "values": {"filled_shells": {"Cr 3d": {"electrons_per_atom": 5.1, "centre_eV": -2.26, "lower_mark_eV": -4.6, "upper_mark_eV": -0.7}, "Ge 4s": {"electrons_per_atom": 1.5, "centre_eV": -8.87, "lower_mark_eV": -11.0, "upper_mark_eV": -4.6}, "Ge 4p": {"electrons_per_atom": 3.0, "centre_eV": -3.24, "lower_mark_eV": -6.6, "upper_mark_eV": -1.0}}, "states_at_the_fermi_level_per_eV_per_atom": 0.27, "mean_states_per_eV_per_atom_in_ranges_from_the_fermi_level": {"−1.5 to 0 eV": 0.56, "−0.3 to 0 eV": 0.28, "0 to 0.3 eV": 0.22, "0 to 1.5 eV": 0.59}, "shares_at_the_fermi_level_percent": {"Cr 3d": 64, "Ge 4p": 24, "Ca 3d": 4, "Ge 4s": 3, "the rest": 5}, "states_at_the_fermi_level_per_eV_per_atom_of_its_element": {"Ca 3d": 0.13, "Cr 3d": 0.37, "Ge 4s": 0.02, "Ge 4p": 0.14}}, "structure": {"cell": {"a": 8.266, "b": 9.478, "c": 5.316}, "sites": [["Ca", "2a", 0, 0, 0], ["Cr", "4c", 0.2542, 0, 0.4794], ["Cr", "8f", 0.2513, 0.2434, 0.2604], ["Ge", "4c", 0.3471, 0, 0.9808], ["Ge", "4d", 0, 0.164, 0.5059], ["Ge", "4e", 0.5, 0.1678, 0.515]], "relaxed_in": "r²SCAN", "starting_structure": "a guess, made by putting other elements into a structure that a learned potential had relaxed, and scaling its cell"}, "ground_state": {"method": "r²SCAN", "program": "our DFT code", "energy_above_hull_meV_per_atom": 0, "magnetic_order": "antiferromagnetic"}, "notes_on_the_results": {"notes": ["Within 1.5 eV of the Fermi level the density of states, per eV and atom and averaged over about 0.1 eV, is highest (1.01) at the lower end of that range. Within 1.5 eV of the Fermi level it is lowest (0.21) at +0.20 eV.", "The remaining notes are on the crystal's structure and ground state.", "The crystal's relaxation began in space group P6/mmm with 13 atoms in the primitive cell, and didn't keep that symmetry.", "A non-collinear magnetic order, of which none was calculated, is likely to be lower."]}, "run_times": {"this_property": ["Our DFT code, r²SCAN single point with density of states, 2 runs (26 atoms, 140 k-points, 728-point k-mesh for the density of states, spin-polarised): 4.7 to 6.1 min each on 16 vCPUs.", "Of these, the runs added for the analysis of the shells (methods run: r²SCAN) used 97 vCPU-minutes.", "Of these, the runs added for the analysis of the Fermi level (methods run: r²SCAN) used 75 vCPU-minutes.", "A calculation may also rest on runs that weren't added for it."]}}